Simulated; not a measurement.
{"formula": "Ca2Ga2Sn2O9", "space_group": "Pbcn", "property": "band gap", "method": {"name": "HSE06, without phonons or spin–orbit coupling, but for the values that name the coupling", "program": "dft", "known_error": "In our tests on crystals other than halides to which it gave 4 to 6 eV, HSE06 missed 14 measured band gaps by 0.4 eV on average, nearly always too narrow, and 28 edges of absorption by as much, either way."}, "notes": ["The change that spin–orbit coupling makes to the gap is from HSE06 made self-consistent with it."], "values": {"band_gap_eV": 4.24, "gap_type": "direct", "valence_top_at": "Γ", "conduction_bottom_at": "Γ", "least_direct_gap_eV": 4.24, "band_gap_with_spin_orbit_eV": 4.24, "least_direct_gap_with_spin_orbit_eV": 4.24}, "structure": {"cell": {"a": 8.975, "b": 5.558, "c": 15.225}, "sites": [["Ca", "8d", 0.0693, 0.1359, 0.1481], ["Ga", "8d", 0.1525, 0.3101, 0.5262], ["Sn", "8d", 0.1557, 0.3636, 0.8324], ["O", "4c", 0, 0.4788, 0.25], ["O", "8d", 0.0237, 0.2143, 0.9251], ["O", "8d", 0.1582, 0.3115, 0.4048], ["O", "8d", 0.1679, 0.0348, 0.7722], ["O", "8d", 0.2232, 0.4159, 0.0768]], "relaxed_in": "r²SCAN", "starting_structure": "a guess, made by putting other elements into another crystal's structure, and relaxing or resizing it with learned potentials"}, "ground_state": {"method": "r²SCAN", "program": "dft", "energy_above_hull_meV_per_atom": 0, "band_gap_eV": 3.18, "band_gap_with_spin_orbit_eV": 3.18, "magnetic_order": "none"}, "run_times": {"this_property": ["HSE06 single point with band energies (60 atoms, 8 k-points, bands at 4 k-points): 39 s on 32 vCPUs (AMD EPYC).", "HSE06 single point (60 atoms, 6 k-points): 24 s on 16 vCPUs (AMD EPYC).", "HSE06+SOC single point (60 atoms, 6 k-points): 1.8 min on 32 vCPUs (AMD EPYC).", "Together these used 86 vCPU-minutes."]}}